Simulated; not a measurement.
{"material": "Pm-3m VTc(111) on P-3c1 Mg₄Nb₂O₉(0001)", "family": "metals on semiconductors and insulators", "design": {"substrate": "Mg4Nb2O9", "film": "VTc", "fit": 1}, "method": "One abrupt interface between two stoichiometric slabs in vacuum, at 0 K, with the film strained to the substrate. Indices are on the axes of each space group's standard setting. Each crystal was relaxed beforehand in r²SCAN+rVV10 in VASP. The learned potential PET-MAD ranked its faces and endings, and with D3 chose the arrangement, and but for magnetic metals and some other magnets set the film's thinning and inner displacements and each slab's far face, which DFT holds as they are. r²SCAN+rVV10 in our DFT code (PAW, 480 eV, dipole correction) relaxed up to 6 Å on each side of the interface, and the same atoms of each slab alone, for up to three pairs of endings. The values are those of the pair with the highest work of separation less the cost of its two cuts, which is the potential's less what the bare slabs gain in DFT. Band edges are those of the unstrained bulk crystals in HSE06, plus any spin–orbit shift from r²SCAN in VASP, lined up by the atoms' potentials in each slab's middle, and followed to the interface along any field there.", "check_against_measurements": {"summary": "The barriers were compared with published measurements on 249 pairs, whatever face was measured and with a pair's two barriers related by its measured gap, and were 0.45 eV off for electrons and 0.53 for holes (root mean square), with the largest misses on wide gaps. Their differences between two substrates under one metal beat predicting none, though for electrons only narrowly without the gaps of over 5 eV, but those between two metals on one substrate didn't: they were 0.44 eV off against 0.38, though 70% of those measured at 0.2 eV or more had the right sign. The works were compared with those of 62 pairs, mostly from liquid drops on ceramics or glass and then raised by 28% (the median by which the solid metals' calculated surface energies exceed their liquids' measured surface tensions), and were 0.76 J/m² too high on average, most of all on nitrides, SiC and diamond, and their differences were worse than predicting none (1.04 against 0.54 J/m²). The dipole is unchecked. Where two metals' barriers were calculated to differ by 0.65 eV or more, the measured difference was typically a third of that, so a ranking of metals is the calculation's, and may not hold in real contacts. The 25 electron barriers that were calculated at 0.6 eV or less, with 1.5 eV or more for holes, were 0.5 eV too low on average. About a fifth of the library was added after this comparison: most of its magnets, ordered alloys and semimetals, every crystal of over 24 atoms, and those with Pr, Nd or a noble gas. Eleven electron barriers with those metals, seven of them Cr's, were then 0.77 eV off, or 0.43 without Cr on BN, which was 2.2 eV too low. Three more were stopped unfinished.", "properties": {"electron barrier": {"bar": "missed, with an error in a change of substrate of 0.63 eV, against a bar of 0.40 and 1.31 for predicting no change", "least_change_taken_as_resolved": "0.65 eV"}, "hole barrier": {"bar": "missed, with an error in a change of substrate of 0.80 eV, against a bar of 0.40 and 1.71 for predicting no change", "least_change_taken_as_resolved": "0.8 eV"}}, "failed": {"a barrier's change between two metals on one substrate": "an error of 0.44 eV, against a bar of 0.40 and 0.38 for predicting no change", "work of separation": "an error in a change of 1.04 J/m², against a bar of 0.45 and 0.54 for predicting no change"}}, "known_limit": "Against measurements of liquid metals on crystals with a gap, this method's works of separation did worse than predicting no change. They are those of ideal, clean faces, and can be many times the measured ones, above all on diamond, SiC and nitrides.", "warnings": ["Only those faces of Mg₄Nb₂O₉ that have small cells were tried, so it may have one of lower energy.", "Nothing tests how far the two crystals would react in time, or whether this interface could be grown. Other faces, endings or oxygen contents can give very different values."], "caution": "Some of these results are doubtful; see the notes after them.", "substrate": {"formula": "Mg4Nb2O9", "space_group": "P-3c1", "lattice_lengths_A": [5.138, 5.138, 13.939], "face": "(0001)", "cells_in_the_ending": 1, "outer_planes_before_relaxing": "Mg, O₃ at 0.9 Å, Nb at 1.7 Å, Mg at 2.4 Å", "on_the_relaxed_bare_face": "each element's outermost atom lies at a depth of 0.0 Å for Mg, 0.4 Å for O and 1.2 Å for Nb", "hse06_gap_eV": 5.25, "r2scan_rvv10_gap_without_spin_orbit_coupling_eV": 4.14, "spin_orbit_coupling_included": true, "bare_ionisation_energy_eV": 7.07, "bare_electron_affinity_eV": 1.83}, "film": {"formula": "VTc", "space_group": "Pm-3m", "lattice_lengths_A": [3.003, 3.003, 3.003], "face": "(111)", "cells_in_the_ending": 1, "outer_planes_before_relaxing": "V, Tc at 0.9 Å, V at 1.7 Å, Tc at 2.6 Å", "on_the_relaxed_bare_face": "each element's outermost atom lies at a depth of 0.0 Å for V and 0.7 Å for Tc", "note": "The lattice lengths are the unstrained crystal's, and the bare levels the strained film's.", "bare_work_function_eV": 4.0}, "fit": "4 cells of VTc(111) on 3 of Mg₄Nb₂O₉(0001), with [01-1] along [1-100], in 68.6 Å² and 191 atoms; the film is strained by +4.8% and +4.8% in the plane and −3.4% along its normal", "values": {"electron_barrier_eV": 0.59, "hole_barrier_eV": 4.65, "work_of_separation_J_per_m2": 1.66, "shortest_distance_across_A": 1.92, "interface_dipole_eV": 1.58}, "standard_errors": {}, "definitions": {"electron_barrier_eV": "The substrate's conduction edge less the Fermi level.", "hole_barrier_eV": "The Fermi level less the substrate's valence edge.", "work_of_separation_J_per_m2": "The energy to part the interface into two relaxed slabs, with the film still strained.", "shortest_distance_across_A": "The shortest distance between an atom of the substrate and one of the film.", "interface_dipole_eV": "How far joining raises the film's levels against the substrate's, from where a common vacuum level puts them."}, "search": ["the learned potential PET-MAD, with D3's dispersion, relaxed 32 placings of 2 pairs of endings, and has a work of separation of 1.79 J/m² for this one", "Mg₄Nb₂O₉ ends, before relaxing and in one cell of its face, in Mg, O₃ at 0.9 Å, Nb at 1.7 Å, Mg at 2.4 Å", "VTc ends, before relaxing and in one cell of its face, in V, Tc at 0.9 Å, V at 1.7 Å, Tc at 2.6 Å"], "other_endings": ["in the same DFT with VTc ending in Tc, V at 0.9 Å, Tc at 1.7 Å, V at 2.6 Å, which ranks 0.08 J/m² behind: electron barrier 0.61 eV, hole barrier 4.64 eV, dipole +1.86 eV and work of separation 1.50 J/m², with a bare work function of 4.30 eV for VTc and Tc–O nearest across (its joined cell's furthest atom, of Mg, moved 1.93 Å; less sure, for a rearranged joined cell and a rearranged bare slab)"], "bonding": "shortest distance across 1.92 Å (V–O, the film's atom first); contacts within 1.17 times their covalent radii and 0.7 Å of both atoms' shortest: V–O 8.7 per nm² at 1.92–2.21 Å, Tc–O 1.5 per nm² at 2.43 Å, V–Mg 4.4 per nm² at 2.77–3.07 Å, Tc–Mg 5.8 per nm² at 2.83–3.17 Å, Tc–Nb 1.5 per nm² at 3.51 Å", "structure": {"cell_A": [[0.0, 8.899, 0.0], [-7.707, -4.449, 0.0], [0.0, 0.0, 44.8]], "symbols": "Mg O O O Nb Mg O O O Mg Nb O O O Mg Mg O O O Nb Mg O O O Mg Nb O O O Mg Mg O O O Nb Mg O O O Mg Nb O O O Mg Mg O O O Nb Mg O O O Mg Nb O O O Mg Mg O O O Nb Mg O O O Mg Nb O O O Mg Mg O O O Nb Mg O O O Mg Nb O O O Mg Mg O O O Nb Mg O O O Mg Nb O O O Mg Mg O O O Nb Mg O O O Mg Nb O O O Mg Mg O O O Nb Mg O O O Mg Nb O O O Mg Tc V Tc V Tc V Tc V Tc V Tc V Tc V Tc V Tc V Tc V Tc V Tc V Tc V Tc V Tc V Tc V Tc V Tc V Tc V Tc V Tc V Tc V Tc V Tc V Tc V Tc V Tc V Tc V", "substrate_atoms": 135, "positions_from_the_learned_potential_A": [[-5.14, 2.96, 6.79], [-0.95, 1.39, 7.14], [-3.46, 0.13, 7.14], [-3.3, 2.92, 7.14], [-5.14, -0.0, 7.96], [-2.57, 1.48, 8.53], [-6.95, 3.15, 9.46], [-4.39, 1.3, 9.45], [-1.51, -0.01, 9.46], [-5.14, 2.97, 10.32], [-5.14, -0.0, 10.96], [-3.54, 3.03, 11.78], [-5.99, 4.32, 11.78], [-5.88, 1.55, 11.78], [-2.57, 1.48, 12.72], [-5.14, 2.97, 13.18], [-4.17, 1.42, 14.13], [-1.72, 0.13, 14.13], [-1.82, 2.9, 14.13], [-5.14, -0.0, 14.93], [-2.57, 1.48, 15.62], [-5.88, 1.29, 16.44], [-3.31, 3.16, 16.44], [-3.65, -0.0, 16.44], [-5.14, 2.97, 17.25], [-5.14, -0.0, 17.95], [-6.74, 3.03, 18.75], [-4.28, 4.32, 18.75], [-4.39, 1.55, 18.75], [-2.57, 1.48, 19.69], [-5.14, 2.97, 20.15], [-0.97, 1.42, 21.1], [-3.42, 0.13, 21.1], [-3.32, 2.9, 21.1], [-5.16, 0.01, 21.91], [-2.58, 1.49, 22.55], [-7.01, 3.19, 23.38], [-4.39, 1.27, 23.36], [-1.49, -0.0, 23.39], [-5.17, 2.97, 24.09], [-5.08, 0.15, 24.98], [-3.54, 2.77, 25.5], [-6.02, 4.34, 25.74], [-5.99, 1.7, 25.56], [-2.52, 1.38, 26.72], [-0.0, 2.96, 6.79], [-3.52, 5.84, 7.14], [-6.03, 4.58, 7.14], [-5.87, -1.52, 7.14], [-0.0, 8.9, 7.96], [-5.14, 5.93, 8.53], [-1.81, 3.15, 9.46], [-6.96, -3.14, 9.45], [-4.07, 4.44, 9.46], [-0.0, 2.97, 10.32], [-7.71, 4.45, 10.96], [-6.11, -1.42, 11.78], [-0.85, 4.32, 11.78], [-0.75, 1.55, 11.78], [-5.14, -2.97, 12.72], [-0.0, 2.97, 13.18], [-6.74, -3.03, 14.13], [-4.28, 4.58, 14.13], [-4.39, -1.55, 14.13], [0.0, 0.0, 14.93], [-5.14, -2.97, 15.62], [-0.75, 1.29, 16.44], [-5.88, -1.29, 16.44], [-6.22, 4.45, 16.44], [-0.0, 2.97, 17.25], [0.0, 0.0, 17.95], [-1.6, 3.03, 18.75], [-6.85, -0.13, 18.75], [-6.96, -2.9, 18.75], [-5.14, -2.97, 19.69], [-0.0, 2.97, 20.15], [-3.54, 5.87, 21.1], [-5.99, 4.58, 21.1], [-5.88, -1.55, 21.1], [-0.0, 8.88, 21.86], [-5.12, -2.95, 22.41], [-1.86, 3.16, 23.38], [-6.83, -3.1, 23.46], [-4.15, 4.62, 23.59], [-7.68, -1.41, 24.21], [-0.09, 0.14, 24.86], [-6.09, -1.36, 25.7], [-0.74, 4.27, 25.67], [-0.87, 1.64, 25.52], [-5.05, -2.91, 25.11], [-2.57, 7.41, 6.79], [-6.09, 1.39, 7.14], [-0.89, 4.58, 7.14], [-0.73, 7.37, 7.14], [-2.57, 4.45, 7.96], [-0.0, 5.93, 8.53], [-4.38, -1.3, 9.46], [-1.83, 5.75, 9.45], [-6.64, -0.01, 9.46], [-2.57, -1.48, 10.32], [-2.57, 4.45, 10.96], [-0.97, 7.48, 11.78], [-3.42, -0.13, 11.78], [-3.32, 6.0, 11.78], [-7.71, 1.48, 12.72], [-2.57, 7.42, 13.18], [-1.6, 5.87, 14.13], [-6.85, 0.13, 14.13], [-6.96, 2.9, 14.13], [-2.57, 4.45, 14.93], [-7.71, 1.48, 15.62], [-3.31, 5.74, 16.44], [-0.75, 7.61, 16.44], [-1.08, 4.45, 16.44], [-2.57, 7.42, 17.25], [-2.57, 4.45, 17.95], [-4.17, -1.42, 18.75], [-1.72, -0.13, 18.75], [-1.82, 6.0, 18.75], [-7.71, 1.48, 19.69], [-2.57, 7.42, 20.15], [-6.11, 1.42, 21.1], [-0.85, 4.58, 21.1], [-0.75, 7.35, 21.1], [-2.53, 4.45, 21.93], [-0.0, 5.94, 22.59], [-4.48, -1.39, 23.53], [-1.8, 5.73, 23.44], [-6.61, 0.05, 23.39], [-2.61, -1.46, 24.21], [-2.52, 4.36, 25.03], [-0.77, 7.79, 26.16], [-3.35, -0.03, 25.56], [-3.1, 6.16, 25.68], [-0.13, 5.96, 26.37], [-5.63, -2.99, 38.01], [-6.92, 3.68, 37.31], [-0.5, 1.46, 36.61], [-5.64, -2.99, 35.78], [-6.92, 3.69, 34.9], [-0.5, 1.46, 34.1], [-5.64, -2.99, 33.22], [-6.93, 3.68, 32.42], [-0.52, 1.47, 31.53], [-5.64, -2.98, 30.78], [-6.94, 3.69, 29.97], [-0.54, 1.5, 29.1], [-5.63, -3.0, 28.39], [-6.99, 3.89, 27.56], [-1.78, 3.68, 38.01], [-3.07, 1.46, 37.31], [-4.35, 3.69, 36.61], [-1.79, 3.69, 35.78], [-3.07, 1.46, 34.9], [-4.36, 3.69, 34.1], [-1.79, 3.69, 33.22], [-3.07, 1.46, 32.35], [-4.35, 3.67, 31.6], [-1.79, 3.69, 30.72], [-3.05, 1.44, 29.75], [-4.36, 3.68, 29.21], [-1.77, 3.81, 28.28], [-4.62, 3.47, 26.92], [-5.63, 1.46, 38.01], [-6.92, -0.76, 37.31], [-0.5, 5.91, 36.61], [-5.64, 1.46, 35.78], [-6.92, -0.76, 34.9], [-0.5, 5.91, 34.1], [-5.64, 1.46, 33.22], [-6.93, -0.76, 32.41], [-0.49, 5.9, 31.56], [-5.63, 1.46, 30.68], [-6.91, -0.79, 29.92], [-0.51, 5.89, 29.12], [-5.73, 1.45, 28.28], [-6.87, -0.96, 27.5], [-1.78, -0.77, 38.01], [-3.07, 5.91, 37.31], [-4.35, -0.76, 36.61], [-1.79, -0.76, 35.78], [-3.07, 5.91, 34.9], [-4.36, -0.76, 34.1], [-1.79, -0.76, 33.22], [-3.07, 5.91, 32.41], [-4.35, -0.74, 31.53], [-1.79, -0.76, 30.72], [-3.09, 5.92, 29.99], [-4.33, -0.75, 29.06], [-1.76, -0.96, 28.3], [-3.24, 5.77, 27.53]], "relaxed_positions_A": [[-5.14, 2.96, 6.79], [-0.95, 1.39, 7.14], [-3.46, 0.13, 7.14], [-3.3, 2.92, 7.14], [-5.14, -0.0, 7.96], [-2.57, 1.48, 8.53], [-6.95, 3.15, 9.46], [-4.39, 1.3, 9.45], [-1.51, -0.01, 9.46], [-5.14, 2.97, 10.32], [-5.14, -0.0, 10.96], [-3.54, 3.03, 11.78], [-5.99, 4.32, 11.78], [-5.88, 1.55, 11.78], [-2.57, 1.48, 12.72], [-5.14, 2.97, 13.18], [-4.17, 1.42, 14.13], [-1.72, 0.13, 14.13], [-1.82, 2.9, 14.13], [-5.14, 0.0, 14.93], [-2.57, 1.48, 15.62], [-5.88, 1.29, 16.44], [-3.31, 3.16, 16.44], [-3.65, 0.0, 16.44], [-5.14, 2.97, 17.25], [-5.14, 0.0, 17.95], [-6.74, 3.03, 18.75], [-4.28, 4.32, 18.75], [-4.39, 1.55, 18.75], [-2.57, 1.48, 19.69], [-5.14, 2.97, 20.15], [-0.97, 1.42, 21.1], [-3.42, 0.13, 21.1], [-3.32, 2.9, 21.1], [-5.16, 0.01, 21.93], [-2.57, 1.48, 22.56], [-6.99, 3.18, 23.39], [-4.38, 1.28, 23.37], [-1.48, -0.01, 23.4], [-5.15, 2.96, 24.15], [-5.08, 0.14, 25.0], [-3.51, 2.78, 25.55], [-5.99, 4.34, 25.76], [-5.96, 1.69, 25.6], [-2.46, 1.39, 26.76], [-0.0, 2.96, 6.79], [-3.52, 5.84, 7.14], [-6.03, 4.58, 7.14], [-5.87, -1.52, 7.14], [-0.0, 8.9, 7.96], [-5.14, 5.93, 8.53], [-1.81, 3.15, 9.46], [-6.96, -3.14, 9.45], [-4.07, 4.44, 9.46], [-0.0, 2.97, 10.32], [-7.71, 4.45, 10.96], [-6.11, -1.42, 11.78], [-0.85, 4.32, 11.78], [-0.75, 1.55, 11.78], [-5.14, -2.97, 12.72], [0.0, 2.97, 13.18], [-6.74, -3.03, 14.13], [-4.28, 4.58, 14.13], [-4.39, -1.55, 14.13], [0.0, 0.0, 14.93], [-5.14, -2.97, 15.62], [-0.75, 1.29, 16.44], [-5.88, -1.29, 16.44], [-6.22, 4.45, 16.44], [0.0, 2.97, 17.25], [0.0, 0.0, 17.95], [-1.6, 3.03, 18.75], [-6.85, -0.13, 18.75], [-6.96, -2.9, 18.75], [-5.14, -2.97, 19.69], [0.0, 2.97, 20.15], [-3.54, 5.87, 21.1], [-5.99, 4.58, 21.1], [-5.88, -1.55, 21.1], [0.0, 8.88, 21.9], [-5.12, -2.95, 22.4], [-1.86, 3.16, 23.38], [-6.83, -3.11, 23.46], [-4.15, 4.6, 23.58], [-7.69, -1.43, 24.23], [-0.06, 0.09, 24.89], [-6.11, -1.34, 25.71], [-0.72, 4.39, 25.5], [-0.8, 1.62, 25.56], [-5.09, -2.9, 25.07], [-2.57, 7.41, 6.79], [-6.09, 1.39, 7.14], [-0.89, 4.58, 7.14], [-0.73, 7.37, 7.14], [-2.57, 4.45, 7.96], [-0.0, 5.93, 8.53], [-4.38, -1.3, 9.46], [-1.83, 5.75, 9.45], [-6.64, -0.01, 9.46], [-2.57, -1.48, 10.32], [-2.57, 4.45, 10.96], [-0.97, 7.48, 11.78], [-3.42, -0.13, 11.78], [-3.32, 6.0, 11.78], [-7.71, 1.48, 12.72], [-2.57, 7.42, 13.18], [-1.6, 5.87, 14.13], [-6.85, 0.13, 14.13], [-6.96, 2.9, 14.13], [-2.57, 4.45, 14.93], [-7.71, 1.48, 15.62], [-3.31, 5.74, 16.44], [-0.75, 7.61, 16.44], [-1.08, 4.45, 16.44], [-2.57, 7.42, 17.25], [-2.57, 4.45, 17.95], [-4.17, -1.42, 18.75], [-1.72, -0.13, 18.75], [-1.82, 6.0, 18.75], [-7.71, 1.48, 19.69], [-2.57, 7.42, 20.15], [-6.11, 1.42, 21.1], [-0.85, 4.58, 21.1], [-0.75, 7.35, 21.1], [-2.53, 4.46, 21.96], [-0.01, 5.94, 22.61], [-4.46, -1.39, 23.53], [-1.84, 5.77, 23.42], [-6.6, 0.03, 23.37], [-2.6, -1.45, 24.28], [-2.52, 4.39, 25.06], [-0.79, 7.75, 26.17], [-3.36, -0.02, 25.61], [-3.19, 6.14, 25.72], [-0.08, 5.92, 26.47], [-5.65, -3.05, 38.12], [-6.94, 3.63, 37.42], [-0.52, 1.41, 36.72], [-5.66, -3.04, 35.89], [-6.94, 3.63, 35.01], [-0.52, 1.41, 34.21], [-5.66, -3.04, 33.33], [-6.94, 3.64, 32.51], [-0.53, 1.43, 31.64], [-5.66, -3.01, 30.9], [-6.96, 3.67, 30.06], [-0.56, 1.48, 29.18], [-5.64, -3.05, 28.49], [-6.96, 3.88, 27.64], [-1.8, 3.63, 38.12], [-3.09, 1.4, 37.42], [-4.37, 3.63, 36.72], [-1.81, 3.63, 35.89], [-3.09, 1.41, 35.01], [-4.37, 3.63, 34.21], [-1.8, 3.63, 33.33], [-3.08, 1.41, 32.42], [-4.36, 3.62, 31.7], [-1.79, 3.66, 30.82], [-3.06, 1.4, 29.87], [-4.36, 3.67, 29.3], [-1.77, 3.76, 28.42], [-4.61, 3.42, 26.99], [-5.65, 1.4, 38.12], [-6.94, -0.82, 37.42], [-0.52, 5.86, 36.72], [-5.66, 1.41, 35.89], [-6.94, -0.82, 35.01], [-0.52, 5.85, 34.21], [-5.66, 1.41, 33.33], [-6.94, -0.79, 32.48], [-0.51, 5.86, 31.66], [-5.66, 1.43, 30.79], [-6.91, -0.83, 30.0], [-0.54, 5.85, 29.2], [-5.71, 1.52, 28.39], [-6.84, -1.12, 27.56], [-1.8, -0.82, 38.12], [-3.09, 5.85, 37.42], [-4.37, -0.82, 36.72], [-1.81, -0.82, 35.89], [-3.09, 5.86, 35.01], [-4.37, -0.82, 34.21], [-1.8, -0.82, 33.33], [-3.08, 5.88, 32.5], [-4.35, -0.78, 31.64], [-1.78, -0.82, 30.81], [-3.11, 5.87, 30.07], [-4.31, -0.78, 29.18], [-1.75, -0.99, 28.39], [-3.24, 5.74, 27.61]], "largest_force_eV_per_A": 0.034}, "notes_on_the_results": {"warnings": ["The joined cell has rearranged, moving an atom of Mg in Mg₄Nb₂O₉ by 1.6 Å and an atom of V in VTc by 2.6 Å, and another search could end elsewhere.", "Alone, the slab of Mg₄Nb₂O₉ has rearranged, moving an atom of Mg by 1.6 Å, much as in the joined cell. Its bare levels are that slab's, and the work is measured against it."]}, "run_times": ["structure search with the learned potential PET-MAD and D3 (191 atoms): 433 s on 16 vCPUs (AMD EPYC).", "r²SCAN+rVV10 potentials and edges of a bulk crystal in our DFT code (30 atoms): 8 s on 16 vCPUs (AMD EPYC).", "HSE06 band edges of a bulk crystal in our DFT code (30 atoms): 11 s on 60 vCPUs (AMD EPYC).", "r²SCAN+rVV10 relaxation of a slab in our DFT code, 5 runs (56 to 191 atoms): 36 to 1,136 s each on 16 vCPUs (AMD EPYC, Intel Xeon).", "r²SCAN+rVV10 single point of a slab in our DFT code, 5 runs (56 to 191 atoms): 57 to 431 s each on 16 vCPUs (Intel Xeon)."]}